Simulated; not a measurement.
{"formula": "LaCu2AlSi", "space_group": "P4/nmm", "property": "Bader charges", "method": {"name": "r²SCAN, with Bader's analysis of the density", "program": "our DFT code", "known_error": "In our tests on over 100 crystals, our DFT code's and VASP's mean charges of an element differed by 0.01 e in the median, and by about 0.3 e at most, in perchlorates, where our DFT code's match a calculation with all the electrons."}, "notes": ["Sites are numbered by element in the order of the structure's list, and are given only where an element's atoms differ by 0.05 e or more.", "A Bader charge is not an oxidation state: in a salt it's usually smaller, and in an alloy it also counts how the atoms share the space.", "Our own script averages the atoms' charges, and gives any maximum of the density on a bond between two like atoms of a non-metal or metalloid to those atoms.", "Electrons between the atoms, as in an electride, count as an atom's unless the density has a maximum there."], "structure": {"origin_choice": 2, "cell": {"a": 4.17, "c": 10.226}, "sites": [["La", "2c", 0.25, 0.25, 0.2361], ["Cu", "2a", 0.75, 0.25, 0], ["Cu", "2c", 0.25, 0.25, 0.6398], ["Al", "2b", 0.75, 0.25, 0.5], ["Si", "2c", 0.25, 0.25, 0.875]], "relaxed_in": "r²SCAN", "starting_structure": "a guess, made by putting other elements into another crystal's structure, and relaxing or resizing it with learned potentials"}, "values": {"mean_charges_e": {"La": 1.51, "Cu": -0.99, "Al": 0.97, "Si": -0.51}, "charges_of_unlike_sites_e": {"Cu1": -0.3, "Cu2": -1.67}, "mean_basin_volumes_Å3": {"La": 21.1, "Cu": 18.4, "Al": 12.6, "Si": 18.5}}, "ground_state": {"method": "r²SCAN", "program": "our DFT code", "energy_above_hull_meV_per_atom": 4, "magnetic_order": "none"}, "run_times": {"this_property": ["Our DFT code, r²SCAN single point with Bader charges (10 atoms, 486 k-points): 29 s on 4 vCPUs (AMD EPYC)."]}}